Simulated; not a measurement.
{"reaction": "WBr5 + Si2H6 → WHBr4 + SiH3SiH2Br", "what": "Exchange of ligands in the gas: Br on W changes places with H on the Si of Si2H6.", "about": "One reaction of two uncharged molecules in the gas. The first is a precursor for atomic layer or chemical vapour deposition, a fragment of one or the product of its earlier exchanges, and the other a co-reactant, etchant, by-product or radical that it may meet. Such reactions run where doses overlap, and are only analogues of those on a surface. The reaction was listed by rule, so the same pair may react faster in another way, and its molecules may never have been made. Each is taken as a monomer, though some, such as BH3 and many of Al's, dimerise. Formulas show which atoms are joined, and no multiple bonds.", "method": {"program": "PySCF 2.15.1, in Gaussian basis sets with density fitting. Elements beyond Kr have scalar-relativistic core potentials, and lighter ones no relativity.", "search": "The learned potential OrbMol-v2 searched each molecule's shapes, conformers and spins. It sought the path from random guesses with the bonds half made, and by drawing the free molecules together, and followed each saddle down on both sides. Isomers of one complex are taken to interconvert freely.", "structures": "The lowest few forms of each molecule and the lowest path's saddles were relaxed in ωB97X-D3(BJ), in def2-TZVP with def2-SVP on C and H. So were that path's intermediates, and the reactants' complex and the deepest one where the potential binds them by over 34 kJ/mol, in one whole spin. That functional also gave the harmonic vibrations (by finite differences), the dipoles, the Mayer bond orders and the Hirshfeld charges, whose free atoms are spherical, spin-restricted Hartree–Fock ones.", "energies": "Single points on those structures in def2-TZVPD, with no counterpoise correction. ωB97M-V is the main method, and each molecule has the spin that is lowest in it. Open shells are unrestricted, and so is a singlet saddle, pair's complex or molecule with a partly filled d shell, where ωB97X-D3(BJ) finds that lower. Those states were tested for stability only in that functional, from which the others start. The d⁰ molecules of Cr, Ru and Os were tested too, unless a doubt says otherwise, but are taken as open shells only where all four functionals prefer that by 8 kJ/mol or more, since exact exchange favours it. Other singlet molecules are restricted and untested. r²SCAN has no exact exchange, and usually puts barriers too low. Spin–orbit coupling is left out, but for the levels of free O, OH and halogen atoms, which are from separate first-order PBE0 runs in our DFT code.", "CCSD(T)": "On restricted Hartree–Fock orbitals with a frozen core, in def2-TZVPP, plus MP2's change on going to def2-QZVPP. It isn't extrapolated to a complete basis. Transition metals' outer s and p shells, and the d shells of Ga to Br and In to I, are correlated in these valence bases with no counterpoise correction, which overbinds their saddles and complexes (by up to 26 kJ/mol, or 39%, in a few tests in MP2).", "thermal_terms": "Ideal gases at 1 bar, of rigid rotors with unscaled harmonic vibrations, each in one conformer. The entropy of modes under about 100 cm⁻¹ is damped by Grimme's formula. All the methods share these terms.", "rates": "Transition-state theory from the free reactants over each saddle, with Eckart's tunnelling. That is in series with their meeting, as hard spheres 5 Å across, and with the products' parting, by detailed balance with such a meeting (or for a single product, with its falling apart at kT/h). They're forward rates, in the limit of high pressure, with any complex in a steady state. An error of 10 kJ/mol changes one eightfold at 300 °C. The shared entropies' error can be tenfold too, and isn't in the spread."}, "known_errors": ["Against measurements on small molecules, ωB97M-V missed three of our five marks. Its reaction enthalpies are off by 7 kJ/mol on average (8%) in 27 cases with no transition metal, which passed, and by 20 (24%) in 14 with one, which missed. Its 16 rates of abstraction are off threefold on average, which passed. Its 12 other rates are off twentyfold, and their changes between like cases by 106%, which missed. The worst are its only two of transition metals: Ti(NMe2)4 with NH3 is ten million times too slow, for no known reason, and Fe(CO)4 with H2, which changes spin, 20,000 times too fast. Its 20 activation energies are off by 7 kJ/mol (42%), which missed. In that order CCSD(T), which lacks that Ti case, is off by 6%, 16%, elevenfold, eightfold and 21%. Four more cases have no calculated rate. Nearly all the rates are of silanes and germanes, and none is of Mo, W, Ru, Rh or Ir, nor of an exchange between centres, a silylation, an addition to an oxo or a transfer of O.", "In 47 random cases with a rate, most of them small, a separate search from other random starts gave one over ten times higher in 1 (2%), by 300,000 times, and over ten times lower in 2.", "DFT refines only the potential's lowest saddle for a stage, unless that fails. "], "molecules": {"WBr5": {"spin": "doublet", "reacting_bonds": ["W–Br 2.39 Å, order 1.20"], "charges_e": ["W +0.39"], "dipole_D": 1.19, "symmetry_number": 2}, "Si2H6": {"spin": "singlet", "reacting_bonds": ["Si–H 1.49 Å, order 0.95"], "charges_e": ["Si +0.20"], "dipole_D": 0.0, "symmetry_number": 6}, "WHBr4": {"spin": "doublet", "reacting_bonds": ["W–H 1.67 Å, order 0.91"], "charges_e": ["W +0.38"], "dipole_D": 0.37, "symmetry_number": 2}, "SiH3SiH2Br": {"spin": "singlet", "reacting_bonds": ["Si–Br 2.23 Å, order 1.11"], "charges_e": ["Si +0.22"], "dipole_D": 1.51, "symmetry_number": 1}}, "reaction_enthalpy_at_298_K_kJ_mol": {"ωB97M-V": -15.2, "PW6B95-D3(BJ)": -2.0, "PBE0-D3(BJ)": -8.2, "r²SCAN-D4": -3.5, "CCSD(T)": -4.1, "range": "13.2 kJ/mol, of values near zero", "signs": "too near zero to tell"}, "of_which_zero_point_kJ_mol": 3.2, "reaction_entropy_at_298_K_J_mol_K": 25.3, "ωB97M-V_reaction_free_energy_at_1_bar_kJ_mol": {"100 °C": -24.4, "200 °C": -26.4, "300 °C": -28.4, "400 °C": -30.3}, "paths": [{"whole_spin": "doublet", "tries": 192, "path": "The lowest found. A lower one may exist.", "stages": [{"saddle_between": "the reactants' complex and the products' complex, by descents in DFT", "imaginary_mode_cm-1": "122i", "enthalpy_over_the_free_reactants_at_298_K_kJ_mol": {"ωB97M-V": 42.5, "PW6B95-D3(BJ)": 36.5, "PBE0-D3(BJ)": 35.7, "r²SCAN-D4": 51.8, "range": "16.1 kJ/mol, 39% of their mean size", "signs": "agree"}, "of_which_zero_point_kJ_mol": 6.4, "entropy_at_298_K_J_mol_K": -174.0, "parting": ["W–Br 2.65 Å, order 0.55", "Si–H 1.77 Å, order 0.30"], "forming": ["W–H 1.74 Å, order 0.57", "Si–Br 2.50 Å, order 0.62"], "other_bonds_between_the_two": ["W–Si 3.18 Å, order 0.17"], "charge_on_the_first_reactants_atoms_e": 0.0, "spin_on_them": 1.0, "structure_Å": "W 0.00 0.00 0.00; Br -1.32 -1.14 -2.00; Br 1.39 -2.02 0.11; Br 1.00 1.21 -1.78; Br -1.98 1.29 0.54; Br 1.07 0.80 1.99; Si -1.18 -4.47 -1.53; H -2.12 -4.39 -2.68; H -1.36 -5.76 -0.83; H 0.22 -4.35 -2.01; Si -1.66 -2.71 -0.08; H -1.16 -1.16 0.60; H -1.18 -3.09 1.27; H -3.10 -2.37 0.03"}], "lowest_complexes_found": [{"what": "the products' complex", "enthalpy_over_the_free_reactants_at_298_K_kJ_mol": {"ωB97M-V": -39.8, "PW6B95-D3(BJ)": -32.7, "PBE0-D3(BJ)": -34.5, "r²SCAN-D4": -16.6, "range": "23.2 kJ/mol, 75% of their mean size", "signs": "agree"}, "entropy_at_298_K_J_mol_K": -160.4, "parting": ["W–Br 2.78 Å, order 0.39", "Si–H 2.59 Å, order 0.02"], "forming": ["W–H 1.68 Å, order 0.87", "Si–Br 2.27 Å, order 0.98"], "charge_on_the_first_reactants_atoms_e": -0.08, "spin_on_them": 1.01}]}], "rates": {"°C": [100, 200, 300, 400], "log10_rate_constant_cm3_per_molecule_and_s": {"ωB97M-V": [-21.5, -20.2, -19.3, -18.6], "PW6B95-D3(BJ)": [-20.7, -19.5, -18.7, -18.2], "PBE0-D3(BJ)": [-20.6, -19.4, -18.7, -18.1], "r²SCAN-D4": [-22.8, -21.2, -20.1, -19.4], "range": [2.2, 1.8, 1.4, 1.3]}, "ωB97M-V_log10_chance_per_collision": [-12.0, -10.7, -9.9, -9.2], "ωB97M-V_limited_at_300_°C_by": "a saddle", "ωB97M-V_tunnelling_factor_at_the_highest_saddle": [1.0, 1.0, 1.0, 1.0]}, "doubts": ["An open 5d shell has strong spin–orbit coupling, which is left out, and can move these energies by tens of kJ/mol."], "run_times": ["search over shapes, conformers and spins, with the learned potential OrbMol-v2, 4 runs (6 to 8 atoms): 16 to 18 s each on 4 vCPUs (AMD EPYC, Intel Xeon).", "ωB97X-D3(BJ) relaxations and vibrations, and single points in four functionals, in PySCF, 2 runs (6 atoms): 2,672 to 6,955 s each on 16 vCPUs (AMD EPYC, Intel Xeon).", "ωB97X-D3(BJ) relaxations and vibrations, and single points in four functionals, in PySCF, 2 runs (8 atoms): 60 to 182 s each on 4 vCPUs (AMD EPYC).", "search for a reaction's path, with the learned potential OrbMol-v2, 2 runs (14 atoms): 381 to 798 s each on 16 vCPUs (AMD EPYC).", "ωB97X-D3(BJ) saddle search and vibrations, and single points in four functionals, in PySCF (14 atoms): 14,048 s on 16 vCPUs (AMD EPYC).", "ωB97X-D3(BJ) relaxation of a complex, its vibrations, and single points in four functionals, in PySCF (14 atoms): 5,727 s on 16 vCPUs (AMD EPYC).", "CCSD(T) in a triple-zeta basis, and MP2 in that and a quadruple-zeta one, in PySCF, 2 runs (6 atoms): 5,415 to 10,660 s each on 32 vCPUs (AMD EPYC, Intel Xeon).", "CCSD(T) in a triple-zeta basis, and MP2 in that and a quadruple-zeta one, in PySCF (8 atoms): 59 s on 4 vCPUs (AMD EPYC).", "CCSD(T) in a triple-zeta basis, and MP2 in that and a quadruple-zeta one, in PySCF (8 atoms): 141 s on 8 vCPUs (Intel Xeon)."]}